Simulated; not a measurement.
{"title": "Diffusion of F through ZrC, as an interstitial", "series": ["F in conducting carbides, between the sites", "Light impurities in ZrC, between the sites"], "method": "Plane-wave PAW DFT in VASP 6.6.1, in a neutral periodic cell of the ideal crystal, of fixed size, with no spin–orbit coupling. The supercells have no spin, though PBEsol tested the guest's main structures for a moment. The learned potentials PET-OMat-S 1.0 and PET-MAD-S 1.6 proposed structures and shaped the optimiser's steps, and give none of the values. r²SCAN relaxed them with quicker settings: a coarse 2×2×2 k-mesh, a smearing of 0.2 eV, a cutoff of 400 eV, and softer PAW datasets, some with fewer semicore shells. Those also gave the guest's force constants, by central differences with the host held still. Its final energies are single points at 500 eV, with the recommended or harder datasets, on a 5×5×5 mesh in the coarse mesh's density (Harris's energy), extrapolated from a smearing of 0.1 eV to none. For those each structure was given any symmetry that it had within 0.1 Å, and stretched to those datasets' lattice, which was relaxed at 800 eV. r²SCAN+rVV10, PBEsol and RPBE gave single points at those structures on the coarse mesh, stretched to each one's own lattice (for r²SCAN+rVV10 only to first order, by the pressure), and take r²SCAN's correction for the mesh and its force constants. Each relaxed its own gases and elements.", "search": "Between them the potentials found 24 forms and tried 169 paths. r²SCAN's runs on those that could matter numbered 19 for single points, 3 for relaxations and 2 for searches for saddles. Each new saddle that converged was followed down to its ends. Twenty random cases were searched again, harder and from another seed but with the same potentials. They gave no path that was over 0.02 eV (1%) lower. The guest may push out a host atom that stays near, but the crystal has no other defect. In a real film, grain boundaries are often much faster than the lattice.", "definitions": "A migration barrier is the highest saddle of the lowest path found on which the guest can travel without end in those directions, over its lowest form. Directions are on the conventional cell's three axes. The diffusivity is a lone interstitial's, from harmonic transition-state theory for each hop found, summed over the crystal's network of them. It counts only the guest's own vibrations, and leaves out the host's, tunnelling, recrossing, expansion, melting and changes of phase. The theory fails where a barrier is under a few kT, and an error of 0.1 eV is 0.75 decades at 400 °C. The activation energy and D₀ are those of the tangent to ln D against 1/kT. The permeability is the interstitials' steady flux times a film's thickness, with 1 bar of each named gas on one side and no guest on the other. It assumes a dilute solution, surfaces in equilibrium with the gases, and that no compound of the guest forms, so under a reactive gas it's only a coefficient, to be scaled down to the guest's real activity. A relaxation volume is the defect's swelling of the crystal at a fixed shape: the rise in the cell's pressure times its volume, over the bulk modulus for an even scaling of the perfect crystal. A free crystal's can differ much where the crystal is anisotropic or its atoms shift under pressure, and a small one even in sign. The strain energy is roughly what the even swelling would release, and hasn't been taken off.", "known_errors": "We found no sound measurement for this sort of guest and host, so these values are unchecked. In tests, a still finer mesh moved barriers by up to 0.04 eV (3%) in eight cases, harder datasets at 600 eV by up to 0.01 eV (1%) in six, and a self-consistent density by as much in five. The fine mesh's own correction can be 0.2 eV (about 10%), so the path that the coarse one chose may not be quite the lowest. The cell's size wasn't tested. Relaxation volumes come from the coarse mesh, and were up to 12% off for five interstitials, and probably about 20% for copper's vacancy, though one doubtful test gave 50%. A hop that seemed to lie well under the highest had only one single point, which can miss its top.", "host": {"name": "ZrC", "structure": "rock salt", "space_group": "Fm-3m (225)", "r²SCAN lattice constants, Å": [4.712, 4.712, 4.712], "r²SCAN bulk modulus, under a uniform stretch with no relaxation, GPa": 230, "supercell": "128 sites, about 13 Å or more from their images", "formation energy, eV per atom": {"r²SCAN": -1.06, "r²SCAN+rVV10": -1.07, "PBEsol": -0.93, "RPBE": -0.92}, "r²SCAN mean Bader charges, e": {"Zr": 1.97, "C": -1.97}}, "traps": "In r²SCAN, the C vacancy binds this guest by 4.25 eV. In r²SCAN, the Zr vacancy binds this guest by 4.56 eV. That vacancy isn't a plain one: when alone a host atom leaves its site, and with the guest a host atom leaves its site. With vacancies in equilibrium, r²SCAN has at most about 10^-22 of the guests as interstitials at 400 °C. So a measured diffusivity would be that much lower, unless the guest moves faster with vacancies, which wasn't calculated. Such traps lower the effective diffusivity, but not the steady permeation by interstitials.", "values": {"migration barrier in all three dimensions, eV": {"static": {"r²SCAN": 3.23, "r²SCAN+rVV10": 3.2, "PBEsol": 3.35, "RPBE": 3.27}, "with zero-point energies": {"r²SCAN": 3.25, "r²SCAN+rVV10": 3.22, "PBEsol": 3.37, "RPBE": 3.29}}, "agreement": "r²SCAN, r²SCAN+rVV10, PBEsol and RPBE put the lowest static barrier from 3.20 to 3.35 eV, a spread of 5% of r²SCAN's value.", "diffusivity": {"log₁₀ D, with D in m²/s": {"100 °C": {"r²SCAN": -51.4, "r²SCAN+rVV10": -51.0, "PBEsol": -53.0, "RPBE": -52.0}, "400 °C": {"r²SCAN": -31.9, "r²SCAN+rVV10": -31.7, "PBEsol": -32.8, "RPBE": -32.2}, "800 °C": {"r²SCAN": -22.9, "r²SCAN+rVV10": -22.8, "PBEsol": -23.4, "RPBE": -23.1}}, "activation energy at 400 °C, eV": {"r²SCAN": 3.23, "r²SCAN+rVV10": 3.21, "PBEsol": 3.36, "RPBE": 3.28}, "log₁₀ D₀ at 400 °C, with D₀ in m²/s": {"r²SCAN": -7.7, "r²SCAN+rVV10": -7.7, "PBEsol": -7.6, "RPBE": -7.7}}, "log₁₀ of the permeability, in atoms m⁻¹ s⁻¹": {"under F₂": {"100 °C": {"r²SCAN": -13.6, "r²SCAN+rVV10": -13.0, "PBEsol": -18.8, "RPBE": -21.3}, "400 °C": {"r²SCAN": 0.6, "r²SCAN+rVV10": 0.9, "PBEsol": -2.3, "RPBE": -3.7}, "800 °C": {"r²SCAN": 7.2, "r²SCAN+rVV10": 7.4, "PBEsol": 5.4, "RPBE": 4.5}}, "under HF and H₂": {"100 °C": {"r²SCAN": -51.0, "r²SCAN+rVV10": -50.3, "PBEsol": -55.9, "RPBE": -57.0}, "400 °C": {"r²SCAN": -20.3, "r²SCAN+rVV10": -19.9, "PBEsol": -23.0, "RPBE": -23.6}, "800 °C": {"r²SCAN": -6.0, "r²SCAN+rVV10": -5.8, "PBEsol": -7.7, "RPBE": -8.1}}}}, "the lowest form, in r²SCAN": {"form": "The guest is on a site of C, 0.33 Å from its centre. An atom of C (2.6 Å from the guest) lies off the sites, or shares one.", "guest's nearest atoms' distances, Å": {"Zr": [2.31, 2.33, 2.33, 2.64, 2.64, 2.8], "C": [2.6]}, "guest's Bader charge, e": -0.89, "guest's Bader volume, Å³": 10.6, "quanta of the guest's vibrations, meV": [32, 33, 41], "relaxation volume, Å³": 10.0, "strain energy of the fixed cell, eV": 0.04, "atoms around the guest (x y z from it, Å)": "Zr 0.17 0.17 -2.30; Zr -2.32 0.15 0.19; Zr 0.15 -2.32 0.19; C 1.32 1.32 1.81; Zr 0.25 2.63 0.17; Zr 2.63 0.25 0.17; Zr -0.01 -0.01 2.80; C 0.17 -2.17 -2.15; C -2.17 0.17 -2.15; C -2.17 -2.17 0.19; C 2.50 -2.13 0.20; C -2.13 2.50 0.20; C 2.51 0.19 -2.14; C 0.19 2.51 -2.14; C -2.22 0.16 2.55; C 0.16 -2.22 2.55; C 0.38 2.32 2.50; C 2.32 0.38 2.50"}, "the highest saddle for travel in all three dimensions, in r²SCAN": {"on a hop in which": "the guest moves 1.44 Å", "form": "The guest lies 1.08 Å from the nearest site, which is one of C.", "guest's nearest atoms' distances, Å": {"C": [1.52]}, "guest's Bader charge, e": -0.77, "guest's Bader volume, Å³": 7.8, "quanta of the guest's vibrations across the path, meV": [58, 78], "relaxation volume, Å³": 12.6, "strain energy of the fixed cell, eV": 0.07, "atoms around the guest (x y z from it, Å)": "C 0.00 -1.07 -1.07; Zr 0.00 -0.89 1.86; Zr 0.00 1.86 -0.89; C 0.00 1.69 1.69; Zr -2.37 -0.79 -0.79; Zr 2.37 -0.79 -0.79; C 2.32 -0.77 1.60; C -2.32 1.60 -0.77; C 2.32 1.60 -0.77; C -2.32 -0.77 1.60; Zr -2.33 1.60 1.60; Zr 2.33 1.60 1.60; Zr 0.00 -3.23 -0.78; Zr 0.00 -0.78 -3.23"}, "path": {"about": "These hops can be repeated without end, with any steps between forms that differ by under 0.35 Å, which are taken to have no barrier and aren't listed. Energies here are r²SCAN's with the quicker settings, which can be 0.1 eV or more off, over form A, which is the lowest. A form with no energy wasn't fully relaxed in DFT, and its shape may be a learned potential's. A is in none of these hops, so the barrier includes their forms' height over it, and reaching them from A may cost more.", "forms": {"A": {"energy, eV": 0.0, "form": "The guest is on a site of C, 0.33 Å from its centre. An atom of C (2.6 Å from the guest) lies off the sites, or shares one.", "guest's nearest atoms' distances, Å": {"Zr": [2.31, 2.33, 2.33, 2.64, 2.64, 2.8], "C": [2.6]}}, "B": {"energy, eV": null, "form": "The guest lies 2.04 Å from the nearest site, which is one of Zr.", "guest's nearest atoms' distances, Å": {"Zr": [2.14, 2.14, 2.14, 2.14], "C": [2.28, 2.28, 2.28, 2.29]}}, "C": {"energy, eV": null, "form": "The guest lies 1.26 Å from the nearest site, which is one of C.", "guest's nearest atoms' distances, Å": {"C": [1.57]}}}, "hops": [{"from": "B", "to": "C", "top, eV": null, "note": "No saddle was shown to join these forms. The path is a learned potential's or a straight one, which DFT checked only by single points."}, {"from": "C", "to": "C", "in which": "the guest moves 1.44 Å", "top, eV": 3.25}, {"from": "C", "to": "B", "top, eV": null, "note": "No saddle was shown to join these forms. The path is a learned potential's or a straight one, which DFT checked only by single points."}]}, "run_times": ["a perfect crystal, relaxed in r²SCAN in VASP, 4 runs (2 atoms): 39 to 210 s each on 32 vCPUs (AMD EPYC, Intel Xeon).", "a perfect crystal, relaxed in PBEsol in VASP, 3 runs (2 atoms): 47 to 96 s each on 32 vCPUs (AMD EPYC, Intel Xeon).", "a perfect crystal, relaxed in RPBE in VASP, 3 runs (2 atoms): 35 to 82 s each on 32 vCPUs (AMD EPYC, Intel Xeon).", "a perfect crystal, relaxed in r²SCAN+rVV10 in VASP, 3 runs (2 atoms): 68 to 293 s each on 32 vCPUs (AMD EPYC).", "a reference gas, relaxed in r²SCAN in VASP, with its vibrations, 3 runs (2 atoms): 197 to 355 s each on 16 vCPUs (AMD EPYC, Intel Xeon).", "a reference gas, relaxed in PBEsol in VASP, with its vibrations, 3 runs (2 atoms): 142 to 195 s each on 16 vCPUs (AMD EPYC, Intel Xeon).", "a reference gas, relaxed in RPBE in VASP, with its vibrations, 3 runs (2 atoms): 90 to 153 s each on 16 vCPUs (AMD EPYC).", "a reference gas, relaxed in r²SCAN+rVV10 in VASP, with its vibrations, 3 runs (2 atoms): 550 to 829 s each on 16 vCPUs (AMD EPYC).", "single points in r²SCAN and r²SCAN+rVV10 in VASP, with Bader charges by critic2, and r²SCAN's levels on the fine mesh, 5 runs (128 to 129 atoms): 5,005 to 7,780 s each on 32 vCPUs (AMD EPYC, Intel Xeon).", "a PBEsol single point in VASP, on the coarse mesh, 5 runs (128 to 129 atoms): 775 to 2,225 s each on 16 vCPUs (AMD EPYC, Intel Xeon).", "a RPBE single point in VASP, on the coarse mesh, 5 runs (128 to 129 atoms): 869 to 1,648 s each on 16 vCPUs (AMD EPYC, Intel Xeon).", "a search for forms and paths with the learned potential PET-OMat-S 1.0, which only proposes structures (129 atoms): 1,477 s on 8 vCPUs (AMD EPYC).", "a search for forms and paths with the learned potential PET-MAD-S 1.6, which only proposes structures (129 atoms): 2,059 s on 8 vCPUs (Intel Xeon).", "the choice of the next runs, with any further paths from the learned potential PET-OMat-S 1.0, 4 runs: 2 to 6 s each on 4 vCPUs (AMD EPYC, Intel Xeon).", "a r²SCAN single point in VASP, to screen a proposed structure, 19 runs (129 atoms): 678 to 1,577 s each on 16 vCPUs (AMD EPYC, Intel Xeon).", "a r²SCAN relaxation in VASP, with the guest's force constants, 3 runs (129 atoms): 2,886 to 3,933 s each on 32 vCPUs (AMD EPYC, Intel Xeon).", "a r²SCAN search for a saddle in VASP, with the guest's force constants and a descent to its ends, 2 runs (129 atoms): 3,502 to 11,726 s each on 32 vCPUs (AMD EPYC, Intel Xeon).", "PBEsol single points in VASP, with and without spin, 2 runs (129 atoms): 2,211 to 2,372 s each on 16 vCPUs (AMD EPYC, Intel Xeon)."]}